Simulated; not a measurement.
{"reaction": "VCl4 + Al(C2H5)3 → V(C2H5)Cl3 + Al(C2H5)2Cl", "what": "Exchange of ligands in the gas: Cl on V changes places with C2H5 on the Al of Al(C2H5)3.", "about": "One reaction of two uncharged molecules in the gas. The first is a precursor for atomic layer or chemical vapour deposition, a fragment of one or the product of its earlier exchanges, and the other a co-reactant, etchant, by-product or radical that it may meet. Such reactions run where doses overlap, and are only analogues of those on a surface. The reaction was listed by rule, so the same pair may react faster in another way, and its molecules may never have been made. Each is taken as a monomer, though some, such as BH3 and many of Al's, dimerise. Formulas show which atoms are joined, and no multiple bonds.", "method": {"program": "PySCF 2.15.1, in Gaussian basis sets with density fitting. Elements beyond Kr have scalar-relativistic core potentials, and lighter ones no relativity.", "search": "The learned potential OrbMol-v2 searched each molecule's shapes, conformers and spins. It sought the path from random guesses with the bonds half made, and by drawing the free molecules together, and followed each saddle down on both sides. Isomers of one complex are taken to interconvert freely.", "structures": "The lowest few forms of each molecule and the lowest path's saddles were relaxed in ωB97X-D3(BJ), in def2-TZVP with def2-SVP on C and H. So were that path's intermediates, and the reactants' complex and the deepest one where the potential binds them by over 34 kJ/mol, in one whole spin. That functional also gave the harmonic vibrations (by finite differences), the dipoles, the Mayer bond orders and the Hirshfeld charges, whose free atoms are spherical, spin-restricted Hartree–Fock ones.", "energies": "Single points on those structures in def2-TZVPD, with no counterpoise correction. ωB97M-V is the main method, and each molecule has the spin that is lowest in it. Open shells are unrestricted, and so is a singlet saddle, pair's complex or molecule with a partly filled d shell, where ωB97X-D3(BJ) finds that lower. Those states were tested for stability only in that functional, from which the others start. The d⁰ molecules of Cr, Ru and Os were tested too, unless a doubt says otherwise, but are taken as open shells only where all four functionals prefer that by 8 kJ/mol or more, since exact exchange favours it. Other singlet molecules are restricted and untested. r²SCAN has no exact exchange, and usually puts barriers too low. Spin–orbit coupling is left out, but for the levels of free O, OH and halogen atoms, which are from separate first-order PBE0 runs in our DFT code.", "CCSD(T)": "On restricted Hartree–Fock orbitals with a frozen core, in def2-TZVPP, plus MP2's change on going to def2-QZVPP. It isn't extrapolated to a complete basis. Transition metals' outer s and p shells, and the d shells of Ga to Br and In to I, are correlated in these valence bases with no counterpoise correction, which overbinds their saddles and complexes (by up to 26 kJ/mol, or 39%, in a few tests in MP2).", "thermal_terms": "Ideal gases at 1 bar, of rigid rotors with unscaled harmonic vibrations, each in one conformer. The entropy of modes under about 100 cm⁻¹ is damped by Grimme's formula. All the methods share these terms.", "rates": "Transition-state theory from the free reactants over each saddle, with Eckart's tunnelling. That is in series with their meeting, as hard spheres 5 Å across, and with the products' parting, by detailed balance with such a meeting (or for a single product, with its falling apart at kT/h). They're forward rates, in the limit of high pressure, with any complex in a steady state. An error of 10 kJ/mol changes one eightfold at 300 °C. The shared entropies' error can be tenfold too, and isn't in the spread."}, "known_errors": ["Against measurements on small molecules, ωB97M-V missed three of our five marks. Its reaction enthalpies are off by 7 kJ/mol on average (8%) in 27 cases with no transition metal, which passed, and by 20 (24%) in 14 with one, which missed. Its 16 rates of abstraction are off threefold on average, which passed. Its 12 other rates are off twentyfold, and their changes between like cases by 106%, which missed. The worst are its only two of transition metals: Ti(NMe2)4 with NH3 is ten million times too slow, for no known reason, and Fe(CO)4 with H2, which changes spin, 20,000 times too fast. Its 20 activation energies are off by 7 kJ/mol (42%), which missed. In that order CCSD(T), which lacks that Ti case, is off by 6%, 16%, elevenfold, eightfold and 21%. Four more cases have no calculated rate. Nearly all the rates are of silanes and germanes, and none is of Mo, W, Ru, Rh or Ir, nor of an exchange between centres, a silylation, an addition to an oxo or a transfer of O.", "In 47 random cases with a rate, most of them small, a separate search from other random starts gave one over ten times higher in 1 (2%), by 300,000 times, and over ten times lower in 2.", "DFT refines only the potential's lowest saddle for a stage, unless that fails. "], "molecules": {"VCl4": {"spin": "doublet", "reacting_bonds": ["V–Cl 2.12 Å, order 1.20"], "charges_e": ["V +0.34"], "dipole_D": 0.0, "symmetry_number": 12}, "Al(C2H5)3": {"spin": "singlet", "reacting_bonds": ["Al–C 1.96 Å, order 1.03"], "charges_e": ["Al +0.57"], "dipole_D": 0.0, "symmetry_number": 3}, "V(C2H5)Cl3": {"spin": "doublet", "reacting_bonds": ["V–C 1.96 Å, order 1.10"], "charges_e": ["V +0.33"], "dipole_D": 3.87, "symmetry_number": 1}, "Al(C2H5)2Cl": {"spin": "singlet", "reacting_bonds": ["Al–Cl 2.11 Å, order 1.14"], "charges_e": ["Al +0.56"], "dipole_D": 2.16, "symmetry_number": 2}}, "reaction_enthalpy_at_298_K_kJ_mol": {"ωB97M-V": -79.3, "PW6B95-D3(BJ)": -71.3, "PBE0-D3(BJ)": -67.8, "r²SCAN-D4": -60.1, "CCSD(T)": -73.7, "range": "19.2 kJ/mol, 27% of their mean size", "signs": "agree"}, "of_which_zero_point_kJ_mol": 1.4, "reaction_entropy_at_298_K_J_mol_K": 14.5, "ωB97M-V_reaction_free_energy_at_1_bar_kJ_mol": {"100 °C": -85.2, "200 °C": -87.4, "300 °C": -89.8, "400 °C": -92.2}, "paths": [{"whole_spin": "doublet", "tries": 280, "path": "The lowest found. A lower one may exist.", "stages": [{"saddle_between": "the reactants' complex and an intermediate with both the old and the new bonds, by descents in DFT", "imaginary_mode_cm-1": "53i", "enthalpy_over_the_free_reactants_at_298_K_kJ_mol": {"ωB97M-V": -21.7, "PW6B95-D3(BJ)": -28.3, "PBE0-D3(BJ)": -24.9, "r²SCAN-D4": -24.2, "range": "6.6 kJ/mol, 27% of their mean size", "signs": "agree"}, "of_which_zero_point_kJ_mol": 5.8, "entropy_at_298_K_J_mol_K": -180.0, "parting": ["V–Cl 2.18 Å, order 1.00", "Al–C 1.98 Å, order 0.97"], "forming": ["V–C 3.24 Å, order 0.08", "Al–Cl 2.53 Å, order 0.28"], "charge_on_the_first_reactants_atoms_e": 0.21, "spin_on_them": 0.99, "structure_Å": "V 0.00 0.00 0.00; Cl 1.72 -1.11 -0.51; Cl -1.61 -0.27 -1.44; Cl -0.70 0.15 1.98; Cl 0.58 1.99 -0.44; Al -2.45 -2.42 -0.40; C -0.80 -3.11 0.46; H -0.06 -3.41 -0.30; H -0.25 -2.51 1.20; C -1.35 -4.36 1.16; H -0.56 -4.99 1.61; H -1.91 -5.02 0.46; H -2.05 -4.10 1.97; C -3.87 -1.65 0.71; H -3.45 -0.90 1.42; H -4.28 -2.45 1.36; C -5.01 -1.02 -0.10; H -5.47 -1.76 -0.78; H -5.82 -0.61 0.53; H -4.65 -0.20 -0.74; C -2.91 -3.30 -2.10; H -3.57 -4.17 -1.88; H -3.54 -2.62 -2.70; C -1.70 -3.76 -2.92; H -1.98 -4.22 -3.88; H -1.02 -2.92 -3.14; H -1.10 -4.51 -2.37"}], "lowest_complexes_found": [{"what": "the products' complex", "enthalpy_over_the_free_reactants_at_298_K_kJ_mol": {"ωB97M-V": -164.4, "PW6B95-D3(BJ)": -163.7, "PBE0-D3(BJ)": -153.3, "r²SCAN-D4": -138.0, "range": "26.4 kJ/mol, 17% of their mean size", "signs": "agree"}, "entropy_at_298_K_J_mol_K": -191.8, "parting": ["V–Cl 2.47 Å, order 0.56", "Al–C 4.74 Å, order 0.00"], "forming": ["V–C 1.99 Å, order 1.09", "Al–Cl 2.27 Å, order 0.64"], "other_bonds_between_the_two": ["V–C 2.42 Å, order 0.26", "V–H 2.05 Å, order 0.18", "Cl–Al 2.29 Å, order 0.61"], "charge_on_the_first_reactants_atoms_e": -0.16, "spin_on_them": 1.06}, {"what": "the reactants' complex", "enthalpy_over_the_free_reactants_at_298_K_kJ_mol": {"ωB97M-V": -28.8, "PW6B95-D3(BJ)": -34.5, "PBE0-D3(BJ)": -29.4, "r²SCAN-D4": -29.8, "range": "5.7 kJ/mol, 19% of their mean size", "signs": "agree"}, "entropy_at_298_K_J_mol_K": -166.2, "parting": ["V–Cl 2.16 Å, order 1.04", "Al–C 1.97 Å, order 1.02"], "forming": ["V–C 3.70 Å, order 0.02", "Al–Cl 2.65 Å, order 0.22"], "charge_on_the_first_reactants_atoms_e": 0.24, "spin_on_them": 1.0}]}], "rates": {"°C": [100, 200, 300, 400], "log10_rate_constant_cm3_per_molecule_and_s": {"ωB97M-V": [-12.9, -13.4, -13.7, -13.9], "PW6B95-D3(BJ)": [-11.9, -12.6, -13.1, -13.3], "PBE0-D3(BJ)": [-12.4, -13.0, -13.4, -13.6], "r²SCAN-D4": [-12.5, -13.1, -13.4, -13.7], "range": [1.0, 0.8, 0.6, 0.6]}, "ωB97M-V_log10_chance_per_collision": [-3.3, -3.8, -4.2, -4.4], "ωB97M-V_limited_at_300_°C_by": "a saddle", "ωB97M-V_tunnelling_factor_at_the_highest_saddle": [1.0, 1.0, 1.0, 1.0]}, "doubts": ["Some of these results are doubtful; see the notes after them."], "notes_on_the_results": {"doubts": ["In DFT the doublet path stops at an intermediate, and the rest of the way wasn't followed, so a higher saddle may have been missed.", "Its highest saddle lies below the free reactants in electronic energy, where transition-state theory overstates the rate. No barrier was sought on the way into the complex before it."]}, "run_times": ["search over shapes, conformers and spins, with the learned potential OrbMol-v2, 4 runs (5 to 22 atoms): 15 to 98 s each on 4 vCPUs (AMD EPYC).", "ωB97X-D3(BJ) relaxations and vibrations, and single points in four functionals, in PySCF (5 atoms): 1,473 s on 16 vCPUs (AMD EPYC).", "ωB97X-D3(BJ) relaxations and vibrations, and single points in four functionals, in PySCF, 3 runs (11 to 22 atoms): 462 to 2,122 s each on 8 vCPUs (AMD EPYC, Intel Xeon).", "search for a reaction's path, with the learned potential OrbMol-v2, 2 runs (27 atoms): 1,643 to 1,943 s each on 16 vCPUs (AMD EPYC, Intel Xeon).", "ωB97X-D3(BJ) saddle search and vibrations, and single points in four functionals, in PySCF (27 atoms): 20,893 s on 16 vCPUs (AMD EPYC).", "ωB97X-D3(BJ) relaxation of a complex, its vibrations, and single points in four functionals, in PySCF, 2 runs (27 atoms): 10,457 to 13,297 s each on 16 vCPUs (AMD EPYC, Intel Xeon).", "CCSD(T) in a triple-zeta basis, and MP2 in that and a quadruple-zeta one, in PySCF, 2 runs (5 to 16 atoms): 795 to 1,259 s each on 16 vCPUs (AMD EPYC, Intel Xeon).", "CCSD(T) in a triple-zeta basis, and MP2 in that and a quadruple-zeta one, in PySCF, 2 runs (11 to 22 atoms): 1,993 to 6,432 s each on 32 vCPUs (AMD EPYC, Intel Xeon)."]}